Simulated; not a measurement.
{"film": "amorphous InGaZnO₄ of low density (5.24 g/cm³)", "defect": "one F in place of an O", "series": "F atoms in place of O in amorphous InGaZnO₄ of low density (5.24 g/cm³), from site to site", "method": "Plane-wave PAW DFT in our DFT code, at the one k-point (¼, ¼, ¼) and at the film's own fixed lattice. r²SCAN found the structures, with the middle of a smooth cutoff at 330 eV in the searches and then at 540 eV. HSE06, DD-PBE0 and HISS are single points at those structures, at 510 eV. DD-PBE0 has 1/ε∞ = 0.307 of exact exchange, by the film's calculated ε∞, and HISS is a double range-separated hybrid. An even number of electrons was relaxed without spin, and then tested for a lower magnetic state in r²SCAN, but not in the hybrids. \"HSE06, relaxed\" is no single point, but has each structure converged again in HSE06. At each charge DFT relaxed starting structures about the site. Where a first round of those gave a form of the wanted sort, with an even number of electrons, a learned potential proposed more. The lowest form of that sort was taken, which needn't be the lowest in the cell. Where hops were searched, it then settled, step by step, into any lower minimum that it reaches with its charge kept, either over less than 0.2 eV or, if that minimum is no hop away, by a way no higher than its lowest hop. The film wasn't annealed about it. At +1 it's the ion F⁻ at the chosen O's site, or within 2.5 Å of it. At −1, r²SCAN searched for a form that traps two further electrons on metals, of which one lies within 4.2 Å of that site or of the ion. Where there is none, or the level (+1/−1) lies over the conduction edge, it's a shallow donor as far as this search shows, and any such trap is at most metastable. Its starts had the ion at or beside its site, so that form and level are for an ion that has had no time to diffuse away. Parting into a neutral vacancy and a distant ion is often lower, and is estimated apart, where both were calculated. That adds the vacancy's formation energy to that of the added ion that is its cell's lowest in r²SCAN, with no interaction or barrier. Charge 0 wasn't searched, since all three traps of one electron that we tested gave it to the band in a larger cell. A hop moves the defect by over 1.5 Å, or changes which anions are bonded to each other. It keeps its charge all the way, and in r²SCAN has a barrier back of at least 0.15 eV. Ways on which the charge leaves for a band weren't aimed at, and don't count. A move of under 2.5 Å counts only if the ion both loses a metal and gains one. Changing places with an O was hardly searched. A hop may only cross the void that it's in, and leaving that can take several times as much, so the lowest doesn't show how mobile it is. Its hops were aimed at places between the film's atoms. Most leave its own site vacant, though an O may move in. Those by way of a second vacancy, which may be far lower, weren't searched. A hop's barrier is r²SCAN's highest saddle over the start, with no zero-point energy or correction for images. Where it has several, those within 0.1 eV of that one were tested too, and some lower ones, as where its prefactor is large. Its rate adds the waiting time over any of them that lengthens the wait by a quarter or more in some method. An untested one may still be the slowest. A rate is along that one way, and counts no time in any minimum but the start. A hop's end may fall further. A single hop may be undone, so these aren't the activation energies of diffusion. Climbing-image nudged elastic bands (NEBs) ran towards the likeliest neighbouring minima. A saddle was sought at each hump, and any that converged was relaxed down both sides, until saddles, or NEBs with no hump, joined the two ends, or a few rounds had run. The lowest hops found are given, with each sort of end in turn. Rates are from harmonic transition-state theory with quantum modes and no thermal expansion, times Skodje and Truhlar's tunnelling factor for a parabolic barrier. A prefactor is one saddle's rate divided by exp(−barrier/kT), so it includes the zero-point energy, which the barrier leaves out. Every method's rate has r²SCAN's prefactor, in which any other mode within 15 cm⁻¹ of zero counts as 15. The modes are the whole cell's, at the lower cutoff. Structures and charges are r²SCAN's. A way that was still unjoined after a few rounds of NEBs was dropped, unless those put it under every joined hop, in which case more were run. In, Ga and Zn count as bonded to O, F or N within 2.65, 2.35 and 2.5 Å, and to Cl within 0.35 more. Two anions are bonded within 2.1 Å, or 2.3 with Cl. A metal's count of O leaves out an added O₂. Its bond to O is broken or made if it passes that length by 0.15 Å on both sides.", "film's_making": "The film is modelled by 8 cubic, periodic and stoichiometric cells of 168 atoms, with no surface and no hydrogen of their own. A learned potential cooled each from a melt, at 10 K/ps from 1,900 to 700 K, in a swollen box that it then released, which left it less dense, with wider voids. r²SCAN relaxed the cells to zero pressure, though a cube keeps a shear stress of about 1 GPa, and aged them: it put a vacancy (neutral, and +2) or a proton at each O, or a hydride beside each metal atom, relaxed, undid that and relaxed again, and kept any form that was over 0.04 eV lower with no O–O or metal–metal bond. A wider search can still find lower ones. A sputtered or ALD film isn't made so, and its structure may differ.", "known_errors": "At 14 sites of seven such defects in two compositions, r²SCAN's search was repeated with about twice the starts and paths. Two, of F and Cl in an O's place, found lower starts and hadn't ended. Of the others' 14 lowest barriers, eight stayed within 0.05 eV, and six fell, by 3 to 23%, so a lower hop is often missed. Converged again in cells four times as large, in r²SCAN at the lower cutoff, 13 barriers moved by 0.06 eV (root mean square; 4% of their mean), and one of them by about 20%. Another, which moves 26 atoms, didn't converge there. At the same structures, 94 r²SCAN barriers, none of them O₂'s, differed in VASP by 0.05 eV (root mean square; 4% of their mean), and the oxide ion's by 9%. Against the RPA at the same structures, 131 barriers of F, Cl, N₂ and the oxide ion differed by 8% in r²SCAN, 4% in HSE06, 5% in DD-PBE0 and 14% in HISS (root mean squares, over their mean of 1.3 eV). These defects' prefactors weren't tested, and nor was the harmonic approximation.", "lab_check": "We know of no measured barrier or rate that is surely this defect's, so these values are unchecked.", "cell": {"atoms": "In24 Ga24 Zn24 O96", "side_Å": 13.43, "film's_density_g/cm³": 5.24}, "site": "cell 1, site 110 (InGaZn), an O that was chosen at random, apart from its cell's others", "charges": [{"charge": "+1", "start": {"it_is": "a fluoride ion", "its_anions": [{"atom": "F", "its_metals_(and_how_many_O_each_has)": "Ga at 1.90 Å (4 O), Zn at 2.06 Å (3 O), In at 2.62 Å (4 O)", "Bader_charge_e": -0.8}]}, "search": "18 relaxations at neighbouring places, 14 NEBs and 14 saddles, some of which may be the same", "hops": [{"hop": "F moves to another place", "its_move_Å": 3.25, "its_metals": {"kept": "In", "lost": "GaZn", "gained": "InZn"}, "from_its_site_at_the_start_and_the_end_Å": [0.1, 3.3], "an_O_ends_within_1_Å_of_where_it_was": true, "saddles_on_the_way": 2, "film's_change": {"furthest_move": "F by 3.25 Å", "move_over_0.5_Å": "1 F, 6 O, 3 In, 2 Zn and 1 Ga", "bonds_broken": "3 In–O, 1 Ga–O and 1 Zn–O", "bonds_made": "1 Ga–O and 4 Zn–O"}, "saddle": {"its_unstable_mode_moves_most": "O", "its_anions": [{"atom": "F", "its_metals_(and_how_many_O_each_has)": "Zn at 2.01 Å (3 O), In at 2.15 Å (4 O)", "Bader_charge_e": -0.79}], "moving_O's_metals": "Ga at 1.85 Å (4 O), In at 2.10 Å (4 O), Zn at 2.14 Å (4 O), In at 2.55 Å (6 O)", "atoms_within_3.5_Å_of_the_moving_O_xyz": "O 0.00 0.00 0.00; Ga 1.35 -1.22 0.33; In 0.96 1.65 -0.88; Zn -1.82 0.90 -0.68; In -1.06 -0.83 2.17; O -2.34 0.50 1.08; F 1.03 0.18 -2.46; O 0.38 -2.18 1.53; O 2.66 0.06 0.69; Zn -0.56 -1.05 -2.50; O -0.91 2.30 -1.58; O -2.38 -0.78 -1.62; O 2.38 -2.29 -0.74; Ga 2.47 1.48 1.90; O 1.88 2.81 0.75", "imaginary_wavenumber_cm⁻¹": 68}, "end": {"it_is": "a fluoride ion", "its_anions": [{"atom": "F", "its_metals_(and_how_many_O_each_has)": "In at 2.16 Å (5 O), Zn at 2.24 Å (5 O), In at 2.43 Å (4 O)", "Bader_charge_e": -0.8}]}, "end_over_the_start_eV": {"r²SCAN": 0.23, "HSE06": 0.2, "DD-PBE0": 0.24, "HISS": 0.32, "HSE06, relaxed": 0.19}, "barrier_eV": {"r²SCAN": 0.93, "HSE06": 0.88, "DD-PBE0": 0.89, "HISS": 0.93, "HSE06, relaxed": 0.87}, "barrier's_range_across_methods": {"eV": 0.06, "percent_of_their_mean": 6}, "zero-point_change_eV": -0.01, "rates": {"100 °C": {"prefactor_THz": 37.0, "log10_of_the_rate_per_second": {"r²SCAN": 1.0, "HSE06": 1.6, "DD-PBE0": 1.5, "HISS": 1.0, "HSE06, relaxed": 1.8}, "range_in_decades": 0.8}, "250 °C": {"prefactor_THz": 38.0, "log10_of_the_rate_per_second": {"r²SCAN": 4.6, "HSE06": 5.1, "DD-PBE0": 5.0, "HISS": 4.6, "HSE06, relaxed": 5.2}, "range_in_decades": 0.6}, "400 °C": {"prefactor_THz": 39.0, "log10_of_the_rate_per_second": {"r²SCAN": 6.6, "HSE06": 7.0, "DD-PBE0": 6.9, "HISS": 6.6, "HSE06, relaxed": 7.0}, "range_in_decades": 0.4}}, "notes": ["Much of the cell rearranges on the way, so its barrier and prefactor may depend strongly on the cell's size."]}], "barriers_of_the_other_hops_that_were_found,_in_r²SCAN_at_the_lower_cutoff_eV": [0.99, 1.27, 1.63, 2.95], "notes": ["r²SCAN's search also met a minimum 0.61 eV under the start, with the defect 3.6 Å away and 13 of the atoms moved by over 0.5 Å. That may be a gain of the film's own."]}], "note_on_the_runs": "A run of rough relaxations has up to four, with the time of all and the steps of the longest.", "run_times": ["rough r²SCAN relaxations of a search, in our DFT code, 5 runs (168 atoms): 617 to 1,434 s each on 4 vCPUs (AMD EPYC, Intel Xeon).", "rough r²SCAN bands, with their saddles and descents, in our DFT code, 14 runs (168 atoms): 358 to 4,323 s each on 4 vCPUs (AMD EPYC, AMD EPYC 9755, Intel Xeon).", "r²SCAN saddle search and single point, in our DFT code (168 atoms): 740 s on 8 vCPUs (Intel Xeon).", "single points in HSE06, DD-PBE0, HISS, with the search for lower states, in our DFT code, 2 runs (168 atoms): 46 to 53 s each on one H100.", "HSE06 saddle search and single point, in our DFT code (168 atoms): 46 s on one H100.", "r²SCAN relaxation and single point, in our DFT code (168 atoms): 327 s on 8 vCPUs (AMD EPYC 9755).", "HSE06 relaxation and single point, in our DFT code (168 atoms): 23 s on one H100.", "the whole cell's rough r²SCAN force constants, by finite differences, in our DFT code, 2 runs (168 atoms): 225 to 260 s each on one H100."]}